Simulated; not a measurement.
{"formula": "La2Rh4Ge3", "space_group": "Cmce", "property": "orbital make-up of the electronic states", "method": {"name": "r²SCAN, with Löwdin's projections of the states", "program": "our DFT code", "known_error": "In our tests on 61 crystals, our DFT code and VASP agreed within 0.05 eV on a centre and 1 point on a share nine times in ten, but another choice of orbitals often changes a share by 10 to 60% of itself, and typically moves a centre by 0.1 eV, or by 0.3 for an early metal's d and 0.7 for a metal's p."}, "notes": ["Our DFT code projects the states on free atoms' orbitals, made orthogonal by Löwdin's method, and our own script averages over energy, so counts and shares are approximate.", "A shell's centre is the mean energy of the middle 80% of its filled states, over all its element's atoms, and its marks are the means around their 10% and 90% points. Its count includes its share of the bonds, so a formally empty shell has one too.", "Energies are from the Fermi level, and states are counted down to −12 eV, or −17 for La 5d, Ge 4s and Ge 4p. A shell may have gaps between its marks, so its centre is a mean and needn't be a level. Weight in a distant band can pull a mark far out, and the centre too.", "Densities of states are of both spins, and are converged to about 5%, except beside narrow peaks and in dips. Those at the Fermi level are averaged over about 0.1 eV, so beside a steep edge they take in its tail.", "The rest of the states lies in shells that aren't named, such as most elements' outer s, or in no orbital, as between the atoms. Most metals' empty p shells aren't projected on, so their neighbours' counts and shares take in part of that weight.", "The d shell of La is wide enough to take in part of the neighbours' states, so its weight in the filled states and at the Fermi level can be too high.", "The f shell of La is empty in the free atom, so its count is mixed in from other states, and its weight in the filled states and at the Fermi level depends much on the projection."], "values": {"filled_shells": {"La 5d": {"electrons_per_atom": 2.2, "centre_eV": -3.01, "lower_mark_eV": -7.5, "upper_mark_eV": -0.6}, "La 4f": {"electrons_per_atom": 0.2, "centre_eV": -2.15, "lower_mark_eV": -4.5, "upper_mark_eV": -0.5}, "Rh 4d": {"electrons_per_atom": 8.3, "centre_eV": -2.75, "lower_mark_eV": -4.6, "upper_mark_eV": -1.3}, "Ge 4s": {"electrons_per_atom": 1.3, "centre_eV": -9.26, "lower_mark_eV": -10.6, "upper_mark_eV": -4.7}, "Ge 4p": {"electrons_per_atom": 2.7, "centre_eV": -3.61, "lower_mark_eV": -6.0, "upper_mark_eV": -0.9}}, "states_at_the_fermi_level_per_eV_per_atom": 0.42, "mean_states_per_eV_per_atom_in_ranges_from_the_fermi_level": {"−1.5 to 0 eV": 0.53, "−0.3 to 0 eV": 0.39, "0 to 0.3 eV": 0.52, "0 to 1.5 eV": 0.5}, "shares_at_the_fermi_level_percent": {"Rh 4d": 40, "Ge 4p": 25, "La 5d": 22, "La 4f": 3, "Ge 4s": 2, "the rest": 8}, "states_at_the_fermi_level_per_eV_per_atom_of_its_element": {"La 5d": 0.41, "La 4f": 0.061, "Rh 4d": 0.39, "Ge 4s": 0.03, "Ge 4p": 0.32}}, "structure": {"cell": {"a": 5.772, "b": 15.51, "c": 7.281}, "sites": [["La", "8f", 0, 0.1067, 0.419], ["Rh", "8e", 0.25, 0.429, 0.25], ["Rh", "8f", 0, 0.1821, 0.0182], ["Ge", "4a", 0, 0, 0], ["Ge", "8e", 0.25, 0.2679, 0.25]], "relaxed_in": "r²SCAN", "starting_structure": "a guess, made by putting other elements into a known structure and scaling its cell"}, "ground_state": {"method": "r²SCAN", "program": "our DFT code", "energy_above_hull_meV_per_atom": 79, "magnetic_order": "none"}, "notes_on_the_results": {"notes": ["Within 1.5 eV of the Fermi level the density of states, per eV and atom and averaged over about 0.1 eV, is highest (0.86) at the lower end of that range. Within 1.5 eV of the Fermi level it is lowest (0.37) at +0.90 eV."]}, "run_times": {"this_property": ["Our DFT code, r²SCAN single point with density of states (18 atoms, 245 k-points, 1,296-point k-mesh for the density of states): 93 s on 16 vCPUs (Intel Xeon)."]}}